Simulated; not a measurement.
{"formula": "FrRu2O8", "space_group": "R-3m", "property": "Bader charges", "method": {"name": "r²SCAN, with Bader's analysis of the density", "program": "our DFT code", "known_error": "In our tests on over 100 crystals, our DFT code's and VASP's mean charges of an element differed by 0.01 e in the median, and by about 0.3 e at most, in perchlorates, where our DFT code's match a calculation with all the electrons."}, "notes": ["A Bader charge is not an oxidation state: in a salt it's usually smaller, and in an alloy it also counts how the atoms share the space.", "Our own script averages the atoms' charges, and gives any maximum of the density on a bond between two like atoms of a non-metal or metalloid to those atoms.", "Electrons between the atoms, as in an electride, count as an atom's unless the density has a maximum there.", "The values leave out spin–orbit coupling.", "The remaining notes are on the crystal's structure and ground state.", "Nearly all the compounds of Fr from which the hull is built are copies of like elements' compounds, so a missing competing phase is likelier than usual.", "Without a U, r²SCAN can turn an insulating oxide or halide with moments into a metal.", "r²SCAN can give a metal moments that are too large, or that the real one lacks, and can choose the wrong order."], "structure": {"cell": {"a": 5.885, "c": 21.353}, "sites": [["Fr", "3a", 0, 0, 0], ["Ru", "6c", 0, 0, 0.2295], ["O", "6c", 0, 0, 0.1495], ["O", "18h", 0.1564, 0.8436, 0.2574]], "relaxed_in": "r²SCAN", "starting_structure": "a guess, made by putting other elements into another crystal's structure, with its cell estimated from like compounds, by learned potentials and a fit to DFT's volumes"}, "values": {"mean_charges_e": {"Fr": 0.96, "Ru": 2.34, "O": -0.7}, "mean_basin_volumes_Å3": {"Fr": 36.9, "Ru": 11.6, "O": 18.2}}, "ground_state": {"method": "r²SCAN", "program": "our DFT code", "energy_above_hull_meV_per_atom": 25, "magnetic_order": "ferromagnetic"}, "notes_on_the_results": {"notes": ["The basins leave out 4% of the cell, where the density is under 0.001 electrons per bohr³.", "The remaining notes are on the crystal's structure and ground state.", "The crystal's relaxation began in space group C2/m with 11 atoms in the primitive cell, and ended within 0.03 Å of the higher symmetry of space group R-3m.", "The ground state's Fermi level lies about 0.2 eV above a gap of about 2.6 eV, with 1 electron between them for every 11 atoms."]}, "run_times": {"this_property": ["Our DFT code, r²SCAN single point with Bader charges (11 atoms, 576 k-points, spin-polarised): 30 s on 16 vCPUs (AMD EPYC)."]}}